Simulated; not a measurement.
{"subject": "Diffusion of Bi along the coincidence interface of Rh(111) with O-terminated α-quartz SiO2(0001)", "series": ["Solutes and the host's own atoms diffusing along the coincidence interface of Rh(111) with O-terminated α-quartz SiO2(0001), in which the moving element changes", "Diffusion of Bi along interfaces of Rh (fcc), in which the liner or cap changes"], "method": "Plane-wave PAW r²SCAN, at a cutoff of 540 eV, with no spin–orbit coupling, zero-point energy, tunnelling or entropy. The periodic cell has 160 sites and one defect, 9.7 Å from its images. Its size is fixed, as are the atoms at its second interface, 14.8 Å away through the Rh and 11.1 Å on the other side. The perfect crystal's cell has 108 sites, and meshes that are about as dense. A learned potential proposed the defect's forms and the hops between them, some of several atoms at once, from 4.5 Å into the Rh, where heights are negative, to 1.0 Å beyond the interface. The guest wasn't tried on the sites of the SiO2 or inside that, where it may lie lower. An optimiser of ours then relaxed on r²SCAN's forces the forms that might be lowest, and the forms and saddles of the lowest routes, aiming at 0.03 eV/Å, on 6 k-points and with a Gaussian smearing of 0.25 eV. Those runs had no spin. It passed by those of the host's hops that the potential, corrected by the case's DFT results, put about 0.3 eV or more under their route's top. For some lesser hop it found only a path that stays under the route's top, and no saddle. Hops in which atoms pass from site to site in a ring round the cell were left out. Each relaxed hop was traced from end to end, in steps that move no atom by more than about 1 Å, so a short one may have no points but its ends and its top. No frequencies were calculated. Each energy is a single point on 28 k-points, with a search for lower electronic states, extrapolated from a smearing of 0.15 eV. There the program solves a few k-points and interpolates to the rest, and the search's trials take a coarser mesh. The other methods are such single points on r²SCAN's deciding structures, on 28 k-points, scaled to their own volume of Rh: PBEsol (510 eV, lengths × 0.9943) and RPBE (510 eV, lengths × 1.0142). Lengths, charges and moments are r²SCAN's. A route is a chain of hops that carries Bi on without end, at least partly along the named direction, and its migration barrier is its highest point over that defect's lowest form. A guest and its vacancy or extra atom travel together, within about half the cell's width, so routes on which they part are left out. Each activation energy counts from the lowest state in its own cell, so where the interface binds the mover it can have a higher one than the crystal and still carry more. An activation energy adds the cost of forming that defect from the lowest state of Bi in the same cell, with the host's atoms taken from or given to the perfect crystal.", "known_errors": "In random cases without a gap, a second search, twice as hard and on another potential, changed the easiest direction's value by 0.03 eV on average (2% of the mean value), and by over 0.1 eV in 4 of 32, and the other direction's by 0.02 eV on average (1% of the mean value), and by over 0.1 eV in 3 of 32. In tests, mostly of metals' grain boundaries, a new search in a cell of about twice the area changed the easiest direction's value by 0.15 eV on average (8% of the mean value), and by over 0.1 eV in 7 of 12, and the other direction's by 0.13 eV on average (6% of the mean value), and by over 0.1 eV in 3 of 11. One ordered boundary or interface at 0 K isn't a real one, which is more disordered and has many routes.", "lab_check": "This sort missed its lab check, of activation energies along wires' interfaces. Differences between liners or caps were off by 0.39 eV, or 128% of their measured size. Real liners and caps are often amorphous, and ours are crystals.", "clean_interface": {"method": "r²SCAN", "surface_cells_of_wire_and_partner": [13, 4], "angle_between_their_shortest_lattice_vectors_deg": 13.9, "wire_strain_percent": 0, "partner_principal_strains_percent": [-1.5, -1.5], "wire_thickness_A": 14.8, "partner_thickness_A": 11.1, "wire_atoms_in_a_full_layer": 13, "wire_atoms_added_at_the_interface": 1, "wires_outer_layers": [{"atoms": 1, "spacing_from_the_partners_first_layer_A": -0.61}, {"atoms": 13, "spacing_from_the_partners_first_layer_A": 1.71}], "pairs_across_the_interface": {"Rh-O": {"shortest_A": 1.97, "within_2.5_A": {"pairs_per_nm2": 20.9, "mean_A": 2.13}}, "Rh-Si": {"shortest_A": 2.73, "within_3.04_A": {"pairs_per_nm2": 3.7, "mean_A": 2.9}}}, "work_of_parting_one_layer_within_the_wire_J_m2": 4.72, "found_by": "learned potentials' searches over translations and the number of the wire's atoms, with the lowest forms relaxed in r²SCAN. The orientation and termination were chosen, and the interface was kept sharp."}, "doubts": ["Some of these results are doubtful; see the notes after them."], "in_the_perfect_crystal": [{"defect": "Bi on a site", "searched": {"PET-MAD": {"starts": 5, "forms": 1}, "r²SCAN": {"forms": 1}}, "forms": [{"form": "A", "Bi": {"neighbours_A": {"Rh": [2.76, 2.76, 2.76, 2.76, 2.76, 2.76, 2.76, 2.76, 2.76, 2.76, 2.76, 2.76]}, "next_atom_beyond_those_A": 3.8, "Voronoi_volume_A3": 14.8, "from_the_nearest_Rh_site_A": 0.0, "Bader_charge_e": 0.69}, "over_the_lowest_form_eV": {"r²SCAN": 0.0}}], "lowest_form_over_the_lowest_state_of_Bi_here_eV": {"r²SCAN": 0.0, "PBEsol": 0.0, "RPBE": 0.0}}, {"defect": "Bi in place of Rh, with one Rh vacancy", "searched": {"PET-MAD": {"starts": 20, "forms": 4, "paths": 8}, "r²SCAN": {"forms": 2, "paths": 2}}, "forms": [{"form": "A", "Bi": {"neighbours_A": {"Rh": [2.68, 2.68, 2.68, 2.68, 2.76, 2.76, 2.84, 2.84, 2.84, 2.84, 2.91]}, "next_atom_beyond_those_A": 3.63, "Voronoi_volume_A3": 16.4, "from_the_nearest_Rh_site_A": 0.2, "Bader_charge_e": 0.67}, "emptiest_Rh_site_before_it_was_emptied": {"neighbours_A": {"Rh": [2.69, 2.69, 2.69, 2.69, 2.69, 2.69, 2.69, 2.69, 2.69, 2.69, 2.69, 2.69]}, "next_atom_beyond_those_A": 3.8, "Voronoi_volume_A3": 13.7}, "nearest_atom_to_that_site_now_A": 2.48, "Bi_to_that_A": 2.48, "over_the_lowest_form_eV": {"r²SCAN": 0.0}}, {"form": "B", "Bi": {"neighbours_A": {"Rh": [2.75, 2.75, 2.75, 2.75, 2.75, 2.76, 2.76, 2.77, 2.77, 2.77, 2.78, 2.78]}, "next_atom_beyond_those_A": 3.79, "Voronoi_volume_A3": 14.9, "from_the_nearest_Rh_site_A": 0.01, "Bader_charge_e": 0.67}, "emptiest_Rh_site_before_it_was_emptied": {"neighbours_A": {"Rh": [2.69, 2.69, 2.69, 2.69, 2.69, 2.69, 2.69, 2.69, 2.69, 2.69, 2.69, 2.69]}, "next_atom_beyond_those_A": 3.8, "Voronoi_volume_A3": 13.7}, "nearest_atom_to_that_site_now_A": 2.59, "Bi_to_that_A": 4.64, "over_the_lowest_form_eV": {"r²SCAN": 0.57}}], "lowest_form_over_the_lowest_state_of_Bi_here_eV": {"r²SCAN": 1.2, "PBEsol": 1.4, "RPBE": 1.12}, "main_hops": [{"hop": 1, "between_forms": ["A", "A"], "atoms_that_move_A": [["Bi", 2.28]], "Bi_at_the_top": {"neighbours_A": {"Rh": [2.52, 2.52, 2.52, 2.52]}, "next_atom_beyond_those_A": 3.0, "Voronoi_volume_A3": 18.2, "Bader_charge_e": 0.77}, "top_over_its_two_ends_eV": {"r²SCAN": [0.74, 0.74]}, "top_over_the_lowest_form_eV": {"r²SCAN": 0.74}}, {"hop": 2, "between_forms": ["A", "B"], "atoms_that_move_A": [["Rh", 2.56]], "Rh_at_the_top": {"neighbours_A": {"Rh": [2.45, 2.46, 2.47, 2.49]}, "next_atom_beyond_those_A": 2.84, "Voronoi_volume_A3": 17.2, "Bader_charge_e": 0.05}, "top_over_its_two_ends_eV": {"r²SCAN": [1.98, 1.41]}, "top_over_the_lowest_form_eV": {"r²SCAN": 1.98}}], "lowest_route_in_any_direction": {"hops_in_a_repeat": 7, "repeat_A": 2.69, "highest_hop": 2, "migration_barrier_eV": {"r²SCAN": 1.98, "PBEsol": 2.11, "RPBE": 1.82}}}, {"defect": "Bi as an interstitial, or on a site beside an interstitial Rh atom", "not_calculated": "The learned potential put this defect's forms, and any routes that it found, over 1 eV above another's."}], "at_the_interface": [{"defect": "Bi on a site", "searched": {"PET-MAD": {"starts": 42, "forms": 28}, "r²SCAN": {"forms": 5}}, "forms": [{"form": "A", "Bi": {"height_A": -0.66, "neighbours_A": {"Rh": [2.73, 2.73, 2.78, 2.79, 2.82, 2.83, 2.87, 2.9, 2.93], "O": [2.92, 3.13, 3.17, 3.32], "Si": [3.33]}, "next_atom_beyond_those_A": 3.58, "Voronoi_volume_A3": 17.5, "from_the_nearest_Rh_site_A": 0.29, "Bader_charge_e": 0.76}, "host_atoms_well_off_their_sites": 1, "over_the_lowest_form_eV": {"r²SCAN": 0.0}}], "lowest_form_over_the_lowest_state_of_Bi_here_eV": {"r²SCAN": 0.06, "PBEsol": 0.01, "RPBE": 0.2}}, {"defect": "Bi in place of Rh, with one Rh vacancy", "searched": {"PET-MAD": {"starts": 292, "forms": 343, "paths": 307}, "r²SCAN": {"forms": 20, "paths": 13, "further_tops_looked_at": 11}}, "forms": [{"form": "A", "Bi": {"height_A": -0.72, "neighbours_A": {"Rh": [2.66, 2.74, 2.77, 2.84, 2.85, 2.87, 2.93, 2.96], "O": [2.89, 3.21, 3.25]}, "next_atom_beyond_those_A": 3.4, "Voronoi_volume_A3": 19.1, "from_the_nearest_Rh_site_A": 0.33, "Bader_charge_e": 0.75}, "emptiest_Rh_site_before_it_was_emptied": {"height_A": -1.03, "neighbours_A": {"O": [2.17, 2.79], "Rh": [2.56, 2.61, 2.63, 2.64, 2.65, 2.68, 2.69, 2.71, 2.79], "Si": [3.04]}, "next_atom_beyond_those_A": 3.39, "Voronoi_volume_A3": 13.6}, "nearest_atom_to_that_site_now_A": 2.38, "Bi_to_that_A": 2.46, "host_atoms_well_off_their_sites": 1, "over_the_lowest_form_eV": {"r²SCAN": 0.0}}, {"form": "B", "Bi": {"height_A": -0.59, "neighbours_A": {"O": [2.38, 2.85, 3.04], "Rh": [2.7, 2.78, 2.78, 2.78, 2.8, 2.96, 2.97, 3.04]}, "next_atom_beyond_those_A": 3.25, "Voronoi_volume_A3": 17.4, "from_the_nearest_Rh_site_A": 0.33, "Bader_charge_e": 0.98}, "emptiest_Rh_site_before_it_was_emptied": {"height_A": -0.92, "neighbours_A": {"O": [2.27], "Rh": [2.61, 2.65, 2.67, 2.67, 2.68, 2.7, 2.71, 2.73, 2.77]}, "next_atom_beyond_those_A": 3.11, "Voronoi_volume_A3": 14.8}, "nearest_atom_to_that_site_now_A": 2.58, "Bi_to_that_A": 2.58, "host_atoms_well_off_their_sites": 1, "over_the_lowest_form_eV": {"r²SCAN": 0.66}}, {"form": "C", "Bi": {"height_A": -0.45, "neighbours_A": {"O": [2.17, 2.5], "Rh": [2.69, 2.77, 2.81, 2.84, 2.91]}, "next_atom_beyond_those_A": 3.05, "Voronoi_volume_A3": 18.0, "from_the_nearest_Rh_site_A": 0.38, "Bader_charge_e": 1.12}, "emptiest_Rh_site_before_it_was_emptied": {"height_A": -0.91, "neighbours_A": {"O": [2.27], "Rh": [2.61, 2.64, 2.65, 2.65, 2.69, 2.7, 2.74, 2.77, 2.79]}, "next_atom_beyond_those_A": 3.1, "Voronoi_volume_A3": 14.9}, "nearest_atom_to_that_site_now_A": 2.55, "Bi_to_that_A": 2.71, "host_atoms_well_off_their_sites": 3, "over_the_lowest_form_eV": {"r²SCAN": 0.89}}, {"form": "D", "Bi": {"height_A": -0.67, "neighbours_A": {"O": [2.52, 3.12, 3.16], "Rh": [2.68, 2.78, 2.83, 2.85, 2.85, 2.85, 2.88, 3.01]}, "next_atom_beyond_those_A": 3.41, "Voronoi_volume_A3": 18.5, "from_the_nearest_Rh_site_A": 0.29, "Bader_charge_e": 0.89}, "emptiest_Rh_site_before_it_was_emptied": {"height_A": -0.89, "neighbours_A": {"O": [2.26, 2.84, 3.05], "Rh": [2.64, 2.64, 2.64, 2.65, 2.68, 2.71, 2.71, 2.73, 2.74]}, "next_atom_beyond_those_A": 3.26, "Voronoi_volume_A3": 13.5}, "nearest_atom_to_that_site_now_A": 2.55, "Bi_to_that_A": 2.58, "over_the_lowest_form_eV": {"r²SCAN": 0.97}}, {"form": "E", "Bi": {"height_A": -0.46, "neighbours_A": {"O": [2.14, 2.43]}, "next_atom_beyond_those_A": 2.68, "Voronoi_volume_A3": 16.5, "from_the_nearest_Rh_site_A": 0.47, "Bader_charge_e": 1.2}, "emptiest_Rh_site_before_it_was_emptied": {"height_A": -1.03, "neighbours_A": {"O": [2.17, 2.79], "Rh": [2.56, 2.61, 2.63, 2.64, 2.65, 2.68, 2.69, 2.71, 2.79], "Si": [3.04]}, "next_atom_beyond_those_A": 3.39, "Voronoi_volume_A3": 13.6}, "nearest_atom_to_that_site_now_A": 1.95, "Bi_to_that_A": 2.47, "host_atoms_well_off_their_sites": 4, "over_the_lowest_form_eV": {"r²SCAN": 1.1}}], "lowest_form_over_the_lowest_state_of_Bi_here_eV": {"r²SCAN": 0.0, "PBEsol": 0.0, "RPBE": 0.0}, "main_hops": [{"hop": 1, "between_forms": ["D", "B"], "atoms_that_move_A": [["Bi", 2.48], ["O", 0.95]], "Bi_at_the_top": {"height_A": -0.52, "neighbours_A": {"O": [2.48, 2.72, 2.79], "Rh": [2.56, 2.58, 2.76]}, "next_atom_beyond_those_A": 3.11, "Voronoi_volume_A3": 19.7, "Bader_charge_e": 1.09}, "top_over_its_two_ends_eV": {"r²SCAN": [0.75, 1.06]}, "top_over_the_lowest_form_eV": {"r²SCAN": 1.72}}, {"hop": 2, "between_forms": ["E", "C"], "atoms_that_move_A": [["Rh", 2.82]], "Rh_at_the_top": {"height_A": -0.98, "neighbours_A": {"Rh": [2.38, 2.45, 2.78, 2.86], "O": [2.54], "Bi": [2.59]}, "next_atom_beyond_those_A": 3.24, "Voronoi_volume_A3": 18.5, "Bader_charge_e": 0.11}, "top_over_its_two_ends_eV": {"r²SCAN": [1.51, 1.72]}, "top_over_the_lowest_form_eV": {"r²SCAN": 2.61}}], "lowest_route_along_[-101]": {"hops_in_a_repeat": 19, "repeat_A": {"[-101]": 2.69, "[1-21]": 9.31}, "highest_hop": 2, "migration_barrier_eV": {"r²SCAN": 2.61, "PBEsol": 2.84, "RPBE": 2.28}}, "lowest_route_along_[1-21]": {"hops_in_a_repeat": 19, "repeat_A": {"[-101]": 2.69, "[1-21]": 9.31}, "highest_hop": 2, "migration_barrier_eV": {"r²SCAN": 2.61, "PBEsol": 2.84, "RPBE": 2.28}}}, {"defect": "Bi as an interstitial, or on a site beside an interstitial Rh atom", "searched": {"PET-MAD": {"starts": 318, "forms": 147, "paths": 584}, "r²SCAN": {"forms": 22, "paths": 7, "further_tops_looked_at": 8}}, "forms": [{"form": "A", "Bi": {"height_A": -0.55, "neighbours_A": {"O": [2.28, 2.29]}, "next_atom_beyond_those_A": 2.73, "Voronoi_volume_A3": 15.0, "from_the_nearest_Rh_site_A": 0.18, "Bader_charge_e": 1.12}, "Rh_atom_farthest_off_a_site": {"height_A": 1.08, "neighbours_A": {"O": [1.99, 2.0]}, "next_atom_beyond_those_A": 2.22, "Voronoi_volume_A3": 13.2, "from_the_nearest_Rh_site_A": 2.29}, "Bi_to_that_A": 3.21, "host_atoms_well_off_their_sites": 2, "over_the_lowest_form_eV": {"r²SCAN": 0.0}}, {"form": "B", "Bi": {"height_A": 1.29, "neighbours_A": {"O": [2.21, 2.32, 2.54, 2.69], "Rh": [2.53]}, "next_atom_beyond_those_A": 2.87, "Voronoi_volume_A3": 16.0, "from_the_nearest_Rh_site_A": 2.31, "Bader_charge_e": 1.55}, "host_atoms_well_off_their_sites": 6, "over_the_lowest_form_eV": {"r²SCAN": 0.01}}, {"form": "C", "Bi": {"height_A": -0.68, "neighbours_A": {"O": [2.69, 2.82, 3.27, 3.4], "Rh": [2.72, 2.74, 2.78, 2.79, 2.8, 2.8, 2.88, 2.91, 3.02], "Si": [3.07]}, "next_atom_beyond_those_A": 3.77, "Voronoi_volume_A3": 16.4, "from_the_nearest_Rh_site_A": 0.25, "Bader_charge_e": 0.81}, "Rh_atom_farthest_off_a_site": {"height_A": 0.86, "neighbours_A": {"O": [1.96, 2.0]}, "next_atom_beyond_those_A": 2.31, "Voronoi_volume_A3": 12.5, "from_the_nearest_Rh_site_A": 2.03}, "Bi_to_that_A": 3.84, "host_atoms_well_off_their_sites": 3, "over_the_lowest_form_eV": {"r²SCAN": 0.51}}, {"form": "D", "Bi": {"height_A": 1.14, "neighbours_A": {"O": [2.16, 2.28, 2.58, 2.75], "Rh": [2.47]}, "next_atom_beyond_those_A": 2.78, "Voronoi_volume_A3": 14.8, "from_the_nearest_Rh_site_A": 2.2, "Bader_charge_e": 1.52}, "host_atoms_well_off_their_sites": 4, "over_the_lowest_form_eV": {"r²SCAN": 0.68}}], "main_hops": [{"hop": 1, "between_forms": ["one that isn't listed", "one that isn't listed"], "atoms_that_move_A": [["Rh", 2.81], ["Rh", 2.59], ["Bi", 2.26], ["O", 0.83]], "Bi_at_the_top": {"height_A": 0.9, "neighbours_A": {"O": [2.3, 2.31]}, "next_atom_beyond_those_A": 2.59, "Voronoi_volume_A3": 15.6, "Bader_charge_e": 1.35}, "top_over_the_lowest_form_eV": {"r²SCAN": 2.43}}, {"hop": 2, "between_forms": ["D", "C"], "atoms_that_move_A": [["Bi", 2.96], ["Rh", 2.63], ["Rh", 1.93], ["O", 0.93], ["O", 0.81]], "Bi_at_the_top": {"height_A": 0.36, "neighbours_A": {"O": [2.21, 2.28]}, "next_atom_beyond_those_A": 2.52, "Voronoi_volume_A3": 15.9, "Bader_charge_e": 1.22}, "top_over_its_two_ends_eV": {"r²SCAN": [1.81, 1.99]}, "top_over_the_lowest_form_eV": {"r²SCAN": 2.49}}], "lowest_route_along_[-101]": {"hops_in_a_repeat": 9, "repeat_A": {"[-101]": 6.72, "[1-21]": 6.98}, "highest_hop": 2, "migration_barrier_eV": {"r²SCAN": 2.49, "PBEsol": 2.75, "RPBE": 2.3}}, "lowest_route_along_[1-21]": {"hops_in_a_repeat": 9, "repeat_A": {"[-101]": 6.72, "[1-21]": 6.98}, "highest_hop": 2, "migration_barrier_eV": {"r²SCAN": 2.49, "PBEsol": 2.75, "RPBE": 2.3}}}], "result": {"in the perfect crystal": {"carried_in_r²SCAN_by": "Bi in place of Rh, with one Rh vacancy", "activation_energy_eV": {"r²SCAN": 3.18, "PBEsol": 3.51, "RPBE": 2.94}}, "along [-101]": {"carried_in_r²SCAN_by": "Bi in place of Rh, with one Rh vacancy", "activation_energy_eV": {"r²SCAN": 2.61, "PBEsol": 2.84, "RPBE": 2.28}}, "along [1-21]": {"carried_in_r²SCAN_by": "Bi in place of Rh, with one Rh vacancy", "activation_energy_eV": {"r²SCAN": 2.61, "PBEsol": 2.84, "RPBE": 2.28}}, "segregation_energy_eV_negative_if_bound": {"r²SCAN": -1.84, "PBEsol": -1.88, "RPBE": -1.87}, "easiest_top_over_the_lowest_state_in_the_perfect_crystal_eV": {"r²SCAN": 0.77, "PBEsol": 0.96, "RPBE": 0.41}, "easiest_direction_less_the_perfect_crystal_eV": {"r²SCAN": -0.57, "PBEsol": -0.67, "RPBE": -0.66}, "agreement": "The methods agree on the sign. In r²SCAN, PBEsol and RPBE the activation energy is lower along the interface. They span 0.10 eV, or 15% of the largest.", "with_the_segregation_energy_counted": {"about": "That difference plus the segregation energy is the change in the activation energy of the flux of Bi, while it's dilute and in equilibrium with the perfect crystal. A strongly bound one soon fills its sites, and then gains less.", "easiest_direction_less_the_perfect_crystal_eV": {"r²SCAN": -2.41, "PBEsol": -2.55, "RPBE": -2.53}, "agreement": "The methods agree on the sign. In r²SCAN, PBEsol and RPBE that flux has a lower activation energy along the interface. They span 0.14 eV, or 5% of the largest."}, "log10_rates": {"about": "The common logarithm of (kT/h) exp(−E/kT), per second, with that activation energy as E. The prefactor is assumed, and entropies and correlation are left out, so it may be off by a few powers of ten.", "at_100_C": {"easiest direction": {"r²SCAN": -22.4, "PBEsol": -25.5, "RPBE": -17.9, "spread": 7.6}, "perfect crystal": {"r²SCAN": -30.1, "PBEsol": -34.5, "RPBE": -26.8, "spread": 7.7}}, "at_400_C": {"easiest direction": {"r²SCAN": -6.4, "PBEsol": -8.1, "RPBE": -3.9, "spread": 4.2}, "perfect crystal": {"r²SCAN": -10.7, "PBEsol": -13.1, "RPBE": -8.9, "spread": 4.2}}}}, "structures": {"of": "Bi in place of Rh, with one Rh vacancy, at the interface, relaxed in r²SCAN", "cell_A": [[9.4058, 2.3273, 0.0], [-6.7184, 6.982, 0.0], [1.2485, 0.1723, 25.9086]], "interface_at_z_A": 12.95, "symbols": "Si Si Si Si O O O O O O O O Rh Rh Rh Rh Rh Rh Rh Rh Rh Rh Rh Rh Rh O O O O O O O O Si Si Si Si O O O O O O O O Si Si Si Si O O O O O O O O Si Si Si Si O O O O O O O O Si Si Si Si O O O O O O O O Rh Rh Rh Rh Rh Rh Rh Rh Rh Rh Rh Rh Rh Rh Rh Rh Rh Rh Rh Rh Rh Rh Rh Rh Rh Rh Rh Rh Rh Rh Rh Rh Rh Rh Rh Rh Rh Rh Rh Rh Rh Rh Rh Rh Rh Rh Rh Rh Rh Rh Rh Rh Rh Rh Rh Rh Rh Rh Rh Rh Rh Rh Rh Rh Rh Rh Rh Rh Rh Rh Rh Rh Rh Rh Rh Rh Rh Bi", "lowest_form_A": [[6.76, 2.8, 22.11], [3.54, 5.82, 22.06], [2.09, 1.31, 22.21], [-1.37, 5.14, 22.06], [6.55, 1.61, 23.21], [3.37, 4.38, 22.75], [-4.51, 6.91, 23.08], [-1.42, 3.8, 22.94], [-1.53, 6.42, 23.09], [1.36, 2.38, 23.24], [3.61, 6.9, 23.31], [6.4, 4.16, 22.87], [-2.98, 6.44, 24.56], [2.43, 1.87, 24.94], [1.06, 4.14, 24.84], [-0.33, 6.39, 24.82], [5.12, 1.81, 24.82], [3.71, 4.15, 24.73], [2.33, 6.46, 24.86], [1.05, 8.77, 24.84], [6.4, 4.16, 24.82], [5.03, 6.44, 24.83], [3.72, 8.83, 24.82], [-0.25, 1.8, 24.83], [-1.66, 4.07, 24.86], [5.33, 1.4, 13.76], [1.2, 4.07, 13.8], [9.36, 1.73, 14.04], [5.48, 5.96, 13.63], [0.46, 6.57, 14.14], [4.0, 3.57, 13.56], [-3.64, 6.19, 14.22], [7.89, 4.0, 14.0], [1.21, 5.32, 14.85], [4.48, 2.49, 14.65], [-3.58, 4.66, 14.82], [8.83, 3.01, 14.87], [5.47, 3.17, 15.73], [2.69, 5.79, 15.3], [0.7, 1.55, 15.42], [-1.96, 4.67, 15.3], [0.44, 4.87, 16.21], [3.3, 1.74, 15.46], [5.04, 6.54, 16.14], [8.02, 2.49, 16.16], [6.55, 2.58, 16.79], [3.56, 6.1, 16.62], [1.98, 1.5, 16.39], [-1.06, 4.59, 16.71], [-0.64, 8.07, 17.19], [3.56, 4.78, 17.54], [-4.76, 7.08, 17.22], [-1.26, 3.13, 17.32], [-1.49, 5.72, 17.78], [1.96, 2.67, 17.5], [3.03, 7.33, 17.52], [6.58, 3.51, 18.1], [-0.98, 7.12, 18.45], [2.64, 3.8, 18.43], [3.78, 8.54, 18.29], [7.3, 4.86, 18.57], [-2.15, 7.77, 19.34], [1.44, 4.6, 19.16], [9.31, 2.39, 19.0], [6.19, 5.92, 18.98], [0.33, 6.92, 19.38], [3.59, 3.2, 19.57], [4.76, 8.02, 19.45], [-1.1, 2.29, 19.82], [1.07, 5.75, 20.23], [4.38, 2.05, 20.36], [5.68, 6.9, 20.16], [9.11, 3.31, 20.32], [5.81, 2.58, 20.82], [2.36, 6.27, 21.02], [1.18, 1.3, 20.88], [-2.49, 5.28, 20.91], [0.06, 5.18, 21.34], [3.57, 1.63, 21.69], [4.89, 6.0, 21.22], [8.28, 2.65, 21.54], [-2.91, 5.53, 1.05], [2.51, 0.88, 1.05], [1.17, 3.21, 1.11], [-0.21, 5.52, 1.03], [-1.54, 7.84, 1.12], [3.83, 3.2, 1.03], [2.49, 5.52, 1.12], [1.16, 7.87, 1.05], [6.53, 3.22, 1.04], [5.15, 5.53, 1.05], [3.85, 7.86, 1.06], [-0.19, 0.86, 1.11], [-1.55, 3.21, 1.11], [-1.54, 4.73, 3.28], [-2.86, 7.07, 3.29], [2.5, 2.41, 3.26], [1.15, 4.75, 3.27], [-0.19, 7.06, 3.26], [5.19, 2.41, 3.28], [3.85, 4.74, 3.26], [2.5, 7.06, 3.29], [7.87, 2.41, 3.25], [6.54, 4.74, 3.27], [-4.22, 4.75, 3.24], [-5.56, 7.07, 3.26], [-0.19, 2.41, 3.28], [-0.17, 3.97, 5.47], [-1.52, 6.3, 5.46], [3.85, 1.64, 5.48], [2.51, 3.97, 5.45], [1.17, 6.3, 5.47], [6.54, 1.64, 5.46], [5.19, 3.97, 5.46], [3.85, 6.3, 5.47], [2.51, 8.63, 5.47], [7.88, 3.96, 5.47], [-2.87, 3.98, 5.47], [-4.21, 6.3, 5.47], [1.17, 1.64, 5.47], [1.16, 3.21, 7.67], [-0.16, 5.54, 7.64], [-1.52, 7.86, 7.68], [3.87, 3.21, 7.64], [2.51, 5.52, 7.7], [1.18, 7.86, 7.67], [6.56, 3.2, 7.67], [5.21, 5.53, 7.64], [3.86, 7.84, 7.66], [-0.16, 0.87, 7.67], [-1.51, 3.2, 7.64], [-2.86, 5.52, 7.66], [2.51, 0.88, 7.69], [2.54, 2.44, 9.85], [1.2, 4.76, 9.89], [-0.18, 7.08, 9.82], [5.18, 2.42, 9.85], [3.85, 4.75, 9.85], [2.53, 7.07, 9.94], [7.89, 2.39, 9.91], [6.55, 4.72, 9.84], [5.22, 7.08, 9.82], [-5.53, 7.05, 9.88], [-0.18, 2.4, 9.85], [-1.48, 4.7, 9.85], [-2.87, 7.11, 9.87], [2.54, 4.13, 12.15], [1.1, 6.4, 12.08], [6.42, 1.65, 12.0], [5.23, 3.96, 11.93], [3.93, 6.37, 12.03], [2.49, 8.6, 12.07], [7.88, 3.96, 12.03], [-2.79, 3.95, 11.94], [-4.13, 6.25, 12.09], [-0.15, 4.05, 12.04], [-1.53, 6.26, 11.88], [-1.57, 6.5, 14.32], [1.4, 1.64, 12.24]], "top_of_the_easiest_route_A": [[6.76, 2.8, 22.11], [3.54, 5.82, 22.06], [2.09, 1.31, 22.21], [-1.37, 5.14, 22.06], [6.55, 1.61, 23.21], [3.37, 4.38, 22.75], [-4.51, 6.91, 23.08], [-1.42, 3.8, 22.94], [-1.53, 6.42, 23.09], [1.36, 2.38, 23.24], [3.61, 6.9, 23.31], [6.4, 4.16, 22.87], [-2.98, 6.44, 24.56], [2.43, 1.87, 24.94], [1.06, 4.14, 24.84], [-0.33, 6.39, 24.82], [5.12, 1.81, 24.82], [3.71, 4.15, 24.73], [2.33, 6.46, 24.86], [1.05, 8.77, 24.84], [6.4, 4.16, 24.82], [5.03, 6.44, 24.83], [3.72, 8.83, 24.82], [-0.25, 1.8, 24.83], [-1.66, 4.07, 24.86], [4.44, 1.59, 13.6], [0.87, 5.06, 13.68], [9.43, 1.83, 13.95], [5.54, 5.79, 13.63], [-0.1, 7.29, 14.62], [3.35, 3.76, 14.63], [-3.94, 6.06, 14.15], [8.24, 4.22, 13.92], [0.83, 6.03, 15.0], [4.26, 2.5, 14.99], [-3.71, 4.57, 14.81], [9.06, 3.15, 14.81], [5.67, 2.97, 15.59], [2.34, 6.38, 15.43], [1.0, 1.55, 15.39], [-2.15, 4.84, 15.37], [0.28, 5.09, 16.21], [3.55, 1.49, 16.07], [4.85, 6.43, 16.09], [8.23, 2.66, 16.12], [6.74, 2.56, 16.73], [3.36, 6.11, 16.65], [2.02, 1.38, 16.63], [-1.19, 4.77, 16.74], [-0.31, 8.09, 17.31], [3.29, 4.64, 17.31], [-4.89, 6.92, 17.31], [-1.3, 3.29, 17.33], [-1.6, 5.88, 17.83], [1.81, 2.52, 17.76], [3.04, 7.14, 17.85], [6.6, 3.59, 17.98], [-0.97, 7.23, 18.5], [2.51, 3.8, 18.45], [3.71, 8.46, 18.47], [7.27, 4.93, 18.54], [-2.19, 7.99, 19.24], [1.34, 4.66, 19.14], [9.23, 2.36, 19.08], [6.12, 5.95, 18.98], [0.2, 6.95, 19.57], [3.55, 3.38, 19.61], [4.74, 8.08, 19.64], [-1.14, 2.32, 19.79], [1.03, 5.76, 20.28], [4.34, 2.18, 20.34], [5.68, 6.9, 20.2], [9.08, 3.35, 20.34], [5.8, 2.65, 20.82], [2.38, 6.27, 21.01], [1.15, 1.34, 20.89], [-2.44, 5.28, 20.87], [0.11, 5.14, 21.43], [3.56, 1.66, 21.65], [4.93, 5.99, 21.28], [8.28, 2.68, 21.57], [-2.91, 5.52, 1.05], [2.52, 0.86, 1.04], [1.17, 3.2, 1.11], [-0.2, 5.51, 1.03], [-1.53, 7.83, 1.11], [3.84, 3.2, 1.03], [2.5, 5.52, 1.11], [1.17, 7.86, 1.04], [6.53, 3.21, 1.03], [5.16, 5.52, 1.04], [3.86, 7.85, 1.05], [-0.18, 0.85, 1.1], [-1.55, 3.2, 1.1], [-1.53, 4.72, 3.27], [-2.85, 7.05, 3.28], [2.52, 2.39, 3.25], [1.17, 4.73, 3.26], [-0.18, 7.04, 3.25], [5.21, 2.39, 3.27], [3.86, 4.72, 3.25], [2.51, 7.05, 3.28], [7.89, 2.39, 3.24], [6.55, 4.72, 3.26], [-4.21, 4.74, 3.23], [-5.55, 7.05, 3.25], [-0.17, 2.4, 3.27], [-0.16, 3.94, 5.45], [-1.5, 6.27, 5.46], [3.87, 1.62, 5.46], [2.53, 3.94, 5.44], [1.19, 6.28, 5.45], [6.56, 1.61, 5.46], [5.22, 3.94, 5.44], [3.87, 6.28, 5.46], [2.53, 8.6, 5.46], [7.9, 3.93, 5.47], [-2.85, 3.94, 5.46], [-4.19, 6.28, 5.46], [1.18, 1.61, 5.46], [1.19, 3.17, 7.64], [-0.15, 5.52, 7.61], [-1.5, 7.82, 7.67], [3.9, 3.17, 7.64], [2.54, 5.49, 7.66], [1.2, 7.82, 7.66], [6.58, 3.16, 7.65], [5.24, 5.49, 7.6], [3.88, 7.82, 7.67], [-0.14, 0.83, 7.67], [-1.48, 3.16, 7.65], [-2.83, 5.49, 7.65], [2.54, 0.82, 7.64], [2.55, 2.43, 9.73], [1.21, 4.72, 9.78], [-0.15, 7.04, 9.84], [5.22, 2.38, 9.87], [3.9, 4.7, 9.8], [2.57, 7.04, 9.9], [7.93, 2.37, 9.9], [6.61, 4.7, 9.79], [5.25, 7.02, 9.78], [-5.5, 7.06, 9.93], [-0.11, 2.39, 9.86], [-1.49, 4.7, 9.83], [-2.84, 7.07, 9.88], [5.38, 3.88, 11.94], [1.2, 6.28, 11.94], [6.47, 1.59, 12.03], [3.92, 6.24, 12.0], [2.55, 8.61, 12.03], [8.03, 3.95, 11.99], [-2.79, 3.89, 11.92], [-4.18, 6.06, 12.06], [2.5, 1.46, 11.98], [-0.1, 3.95, 11.96], [-1.48, 6.19, 11.95], [-2.0, 6.71, 14.33], [2.69, 3.96, 12.62]]}, "notes_on_the_results": {"doubts": ["For Bi as an interstitial, or on a site beside an interstitial Rh atom, at the interface: at its highest point in either direction the two sides have sheared by 0.4 Å, which one defect couldn't do to a wide interface, so that barrier may depend on the cell's width.", "For Bi as an interstitial, or on a site beside an interstitial Rh atom, at the interface: the host can rebuild around it into a structure that is 0.91 eV lower in r²SCAN, at the relaxations' settings. That was set aside, so its forms here are only metastable, and a route through rebuilt ones might have a lower top.", "For Bi as an interstitial, or on a site beside an interstitial Rh atom, at the interface: it probably lies lower just beyond the searched zone, so it may not stay at the interface.", "For Bi as an interstitial, or on a site beside an interstitial Rh atom, at the interface: its highest hop along [-101] moves 5 atoms at once, by 9.3 Å in all, in a cell only 9.7 Å wide, so its barrier may depend on that width.", "For Bi as an interstitial, or on a site beside an interstitial Rh atom, at the interface: its highest hop along [1-21] moves 5 atoms at once, by 9.3 Å in all, in a cell only 9.7 Å wide, so its barrier may depend on that width."]}, "run_times": ["search for forms and paths on the learned potential PET-MAD, 26 runs (107 to 161 atoms): 2 to 2,683 s each on 8 vCPUs (AMD EPYC, Intel Xeon).", "search for forms and paths on the learned potential PET-MAD, 2 runs (159 to 161 atoms): 7,528 to 9,527 s each on 16 vCPUs (AMD EPYC, Intel Xeon).", "force constants on the learned potential PET-MAD, from which DFT's optimiser starts, 25 runs (159 to 161 atoms): 48 to 452 s each on 8 vCPUs (AMD EPYC, Intel Xeon).", "r²SCAN relaxations of forms, paths and saddles in the DFT code, 30 runs (159 to 161 atoms): 14 to 326 s each on one H100.", "r²SCAN single point, with a search for lower electronic states, in the DFT code, 20 runs (107 to 161 atoms): 39 to 102 s each on one H100.", "PBEsol stresses of the perfect crystal, for its lattice, in the DFT code (1 atoms): 6 s on 16 vCPUs (AMD EPYC).", "PBEsol single point, with a search for lower electronic states, in the DFT code, 12 runs (107 to 161 atoms): 22 to 33 s each on one H100.", "RPBE stresses of the perfect crystal, for its lattice, in the DFT code (1 atoms): 5 s on 16 vCPUs (AMD EPYC).", "RPBE single point, with a search for lower electronic states, in the DFT code, 11 runs (107 to 161 atoms): 24 to 35 s each on one H100.", "RPBE single point, with a search for lower electronic states, in the DFT code (160 atoms): 27 s on one H200.", "r²SCAN relaxations of forms, paths and saddles in the DFT code, 5 runs (107 to 108 atoms): 357 to 738 s each on 8 vCPUs (AMD EPYC 9755).", "r²SCAN single point, with a search for lower electronic states, in the DFT code (108 atoms): 37 s on one H200."]}